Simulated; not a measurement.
{"material": "P4/nmm BiOF(001) on Fm-3m SrS(100)", "family": "junctions of semiconductors and insulators", "design": {"substrate": "SrS", "film": "BiOF", "fit": 1}, "method": "One abrupt interface between two stoichiometric slabs in vacuum, at 0 K, with the film strained to the substrate. Indices are on the axes of each space group's standard setting. Each crystal was relaxed beforehand in r²SCAN+rVV10 in VASP. The learned potential PET-MAD ranked its faces and endings, and with D3 chose the arrangement, and but for magnetic metals and some other magnets set the film's thinning and inner displacements and each slab's far face, which DFT holds as they are. r²SCAN+rVV10 in our DFT code (PAW, 480 eV, dipole correction) relaxed up to 6 Å on each side of the interface, and the same atoms of each slab alone, for up to three pairs of endings. The values are those of the pair with the highest work of separation less the cost of its two cuts, which is the potential's less what the bare slabs gain in DFT. Band edges are those of the unstrained bulk crystals in HSE06, plus any spin–orbit shift, lined up by the atoms' potentials in each slab's middle, and followed to the interface along any field there. The spin–orbit shifts of BiOF are HSE06's own, on that build. They're how far the whole zone's edges move, against the mean potential, when the coupling is turned on. The spin–orbit shifts of SrS are from r²SCAN in VASP.", "check_against_measurements": {"summary": "The valence offsets were compared with published measurements on 103 pairs, whatever face was measured, and the conduction offsets on 40, many of them derived from measured gaps. They were 0.91 and 0.93 eV off (root mean square). Half of the valence offsets were within 0.38 eV, but 19 missed by over 1 eV, and the worst by 3.9 eV. Sorted afterwards, those with a face that is said to be made neutral by a partly filled plane, or with a warning of a field, did no better than predicting no change, and those with a gap of over 6 eV were about 1.2 eV off. The work and the dipole are unchecked. About a fifth of the library was added after this comparison: most of its magnets, ordered alloys and semimetals, every crystal of over 24 atoms, and those with Pr, Nd or a noble gas.", "properties": {"valence offset": {"bar": "missed, with a mean error in a change of 0.92 eV, against a bar of 0.35 and 1.76 for predicting no change", "least_change_taken_as_resolved": "0.95 eV"}, "conduction offset": {"bar": "missed, with a mean error in a change of 0.70 eV, against a bar of 0.35 and 1.42 for predicting no change", "least_change_taken_as_resolved": "0.95 eV"}}}, "known_limit": "Our DFT code often warns that a k-mesh, which is shifted off Γ, lacks the crystal's symmetry. For 107 bulk crystals with that warning, the HSE06 gaps were within 0.1 eV of VASP's. Its effect on the slabs is untested.", "warnings": ["Nothing tests how far the two crystals would react in time, or whether this interface could be grown. Other faces, endings or oxygen contents can give very different values."], "caution": "Some of these results are doubtful; see the notes after them.", "substrate": {"formula": "SrS", "space_group": "Fm-3m", "lattice_lengths_A": [6.025, 6.025, 6.025], "face": "(100)", "cells_in_the_ending": 1, "outer_planes_before_relaxing": "SrS, SrS at 3.0 Å", "on_the_relaxed_bare_face": "each element's outermost atom lies at a depth of 0.0 Å for S and 0.0 Å for Sr", "hse06_gap_eV": 3.42, "r2scan_rvv10_gap_without_spin_orbit_coupling_eV": 2.86, "spin_orbit_coupling_included": true, "bare_ionisation_energy_eV": 5.1, "bare_electron_affinity_eV": 1.69}, "film": {"formula": "BiOF", "space_group": "P4/nmm", "lattice_lengths_A": [3.729, 3.729, 6.179], "face": "(001)", "cells_in_the_ending": 1, "outer_planes_before_relaxing": "F, Bi at 0.8 Å, O₂ at 2.1 Å", "on_the_relaxed_bare_face": "each element's outermost atom lies at a depth of 0.0 Å for F, 0.8 Å for Bi and 2.1 Å for O", "note": "The lattice lengths are the unstrained crystal's, and the bare levels the strained film's.", "hse06_gap_eV": 4.09, "r2scan_rvv10_gap_without_spin_orbit_coupling_eV": 3.78, "spin_orbit_coupling_included": true, "bare_ionisation_energy_eV": 7.48, "bare_electron_affinity_eV": 3.4}, "fit": "5 cells of BiOF(001) on 4 of SrS(100), with [2-10] along [011], in 72.6 Å² and 138 atoms; the film is strained by +2.2% and +2.2% in the plane and −2.2% along its normal", "values": {"valence_offset_eV": -2.29, "conduction_offset_eV": -1.62, "work_of_separation_J_per_m2": 0.59, "shortest_distance_across_A": 2.49, "interface_dipole_eV": 0.09, "alignment": "staggered (type II), with the lower conduction edge in BiOF and the higher valence edge in SrS"}, "standard_errors": {}, "definitions": {"valence_offset_eV": "The film's valence edge less the substrate's.", "conduction_offset_eV": "The film's conduction edge less the substrate's.", "work_of_separation_J_per_m2": "The energy to part the interface into two relaxed slabs, with the film still strained.", "shortest_distance_across_A": "The shortest distance between an atom of the substrate and one of the film.", "interface_dipole_eV": "How far joining raises the film's levels against the substrate's, from where a common vacuum level puts them."}, "search": ["the learned potential PET-MAD, with D3's dispersion, relaxed 32 placings, and has a work of separation of 0.69 J/m² for this one", "SrS ends, before relaxing and in one cell of its face, in SrS, SrS at 3.0 Å", "BiOF ends, before relaxing and in one cell of its face, in F, Bi at 0.8 Å, O₂ at 2.1 Å"], "other_endings": [], "bonding": "shortest distance across 2.49 Å (F–Sr, the film's atom first); contacts within 1.17 times their covalent radii and 0.7 Å of both atoms' shortest: F–Sr 5.5 per nm² at 2.49–2.58 Å", "structure": {"cell_A": [[8.521, 0.0, 0.0], [0.0, 8.521, 0.0], [0.0, 0.0, 48.0]], "symbols": "Sr S Sr S Sr S Sr S Sr S Sr S Sr S Sr S Sr S Sr S Sr S Sr S Sr S Sr S Sr S Sr S Sr S Sr S Sr S Sr S Sr S Sr S Sr S Sr S F Bi O O Bi F F Bi O O Bi F F Bi O O Bi F F Bi O O Bi F F Bi O O Bi F F Bi O O Bi F F Bi O O Bi F F Bi O O Bi F F Bi O O Bi F F Bi O O Bi F F Bi O O Bi F F Bi O O Bi F F Bi O O Bi F F Bi O O Bi F F Bi O O Bi F", "substrate_atoms": 48, "positions_from_the_learned_potential_A": [[2.13, 2.13, 7.0], [0.0, 4.26, 6.95], [0.0, 0.0, 9.94], [2.13, 2.13, 9.95], [2.13, 2.13, 12.96], [0.0, 0.0, 12.96], [0.0, 0.0, 15.97], [2.13, 2.13, 15.97], [2.13, 2.14, 19.03], [0.01, 8.52, 18.95], [8.49, 8.48, 21.98], [2.14, 2.16, 22.05], [2.13, 6.39, 7.0], [0.0, 0.0, 6.95], [0.0, 4.26, 9.94], [2.13, 6.39, 9.95], [2.13, 6.39, 12.96], [-0.0, 4.26, 12.96], [-0.0, 4.26, 15.97], [2.13, 6.39, 15.97], [2.13, 6.39, 19.0], [0.0, 4.26, 18.95], [0.03, 4.22, 21.98], [2.12, 6.38, 21.97], [6.39, 2.13, 7.0], [4.26, 4.26, 6.95], [4.27, 0.0, 9.94], [6.39, 2.13, 9.95], [6.39, 2.13, 12.96], [4.26, -0.0, 12.96], [4.26, -0.0, 15.97], [6.39, 2.13, 15.97], [6.39, 2.12, 19.0], [4.25, 8.52, 18.96], [4.2, 0.03, 21.98], [6.39, 2.1, 21.92], [6.39, 6.39, 7.0], [4.26, 0.0, 6.95], [4.27, 4.26, 9.94], [6.39, 6.39, 9.95], [6.39, 6.39, 12.96], [4.26, 4.26, 12.96], [4.26, 4.26, 15.97], [6.39, 6.39, 15.97], [6.39, 6.39, 19.02], [4.26, 4.27, 18.96], [4.3, 4.32, 22.0], [6.4, 6.4, 22.02], [6.88, 4.97, 41.05], [1.42, 3.94, 40.21], [0.38, 5.71, 38.92], [8.05, 3.15, 38.92], [7.29, 4.83, 37.66], [1.02, 4.08, 36.77], [7.16, 4.86, 34.97], [1.2, 4.01, 34.12], [0.34, 5.72, 32.85], [8.01, 3.16, 32.85], [7.16, 4.87, 31.59], [1.2, 4.01, 30.73], [7.52, 5.14, 28.91], [1.14, 4.15, 28.01], [0.33, 5.79, 26.64], [7.99, 3.24, 26.86], [7.08, 4.74, 25.53], [0.5, 4.14, 24.39], [0.06, 1.56, 41.05], [3.12, 0.53, 40.21], [2.09, 2.3, 38.92], [1.23, 8.26, 38.92], [0.48, 1.42, 37.66], [2.73, 0.67, 36.77], [0.34, 1.46, 34.97], [2.9, 0.61, 34.12], [2.05, 2.31, 32.85], [1.19, 8.27, 32.85], [0.34, 1.46, 31.59], [2.9, 0.6, 30.73], [0.63, 1.31, 28.89], [2.77, 0.68, 28.09], [2.03, 2.33, 26.78], [1.27, 8.32, 26.64], [0.29, 1.52, 25.55], [3.45, 0.07, 24.35], [3.47, 3.26, 41.05], [6.53, 2.24, 40.21], [5.49, 4.01, 38.92], [4.64, 1.45, 38.92], [3.88, 3.12, 37.66], [6.13, 2.37, 36.77], [3.75, 3.16, 34.97], [6.31, 2.31, 34.12], [5.45, 4.01, 32.85], [4.6, 1.46, 32.85], [3.75, 3.16, 31.59], [6.31, 2.31, 30.73], [3.85, 2.76, 28.9], [6.18, 2.17, 28.13], [5.34, 4.01, 26.91], [4.62, 1.36, 26.76], [3.81, 3.16, 25.55], [6.27, 2.61, 24.94], [5.18, 8.37, 41.05], [8.24, 7.35, 40.21], [7.2, 0.6, 38.92], [6.35, 6.56, 38.92], [5.59, 8.23, 37.66], [7.84, 7.49, 36.77], [5.45, 8.27, 34.97], [8.01, 7.42, 34.12], [7.16, 0.6, 32.85], [6.31, 6.57, 32.85], [5.45, 8.27, 31.59], [8.01, 7.42, 30.73], [5.6, 8.51, 28.9], [8.07, 7.35, 28.06], [7.22, 0.63, 26.78], [6.27, 6.59, 26.88], [5.48, 8.26, 25.57], [8.51, 7.92, 24.38], [1.77, 6.67, 41.05], [4.83, 5.65, 40.21], [3.79, 7.41, 38.92], [2.94, 4.85, 38.92], [2.18, 6.53, 37.66], [4.43, 5.78, 36.77], [2.05, 6.57, 34.97], [4.6, 5.72, 34.12], [3.75, 7.42, 32.85], [2.9, 4.87, 32.85], [2.05, 6.57, 31.59], [4.6, 5.72, 30.73], [1.93, 6.56, 28.8], [4.48, 5.77, 27.98], [3.78, 7.35, 26.65], [2.85, 4.86, 26.68], [2.02, 6.67, 25.32], [4.43, 5.08, 24.39]], "relaxed_positions_A": [[2.13, 2.13, 7.0], [0.0, 4.26, 6.95], [0.0, 0.0, 9.94], [2.13, 2.13, 9.95], [2.13, 2.13, 12.96], [0.0, 0.0, 12.96], [0.0, 0.0, 15.97], [2.13, 2.13, 15.97], [2.14, 2.13, 19.0], [0.01, 8.51, 18.97], [8.5, 8.48, 21.96], [2.15, 2.15, 22.06], [2.13, 6.39, 7.0], [0.0, 0.0, 6.95], [0.0, 4.26, 9.94], [2.13, 6.39, 9.95], [2.13, 6.39, 12.96], [0.0, 4.26, 12.96], [0.0, 4.26, 15.97], [2.13, 6.39, 15.97], [2.13, 6.38, 18.98], [0.01, 4.26, 18.98], [0.05, 4.21, 21.97], [2.13, 6.37, 22.04], [6.39, 2.13, 7.0], [4.26, 4.26, 6.95], [4.27, 0.0, 9.94], [6.39, 2.13, 9.95], [6.39, 2.13, 12.96], [4.26, 0.0, 12.96], [4.26, 0.0, 15.97], [6.39, 2.13, 15.97], [6.39, 2.12, 18.98], [4.25, 8.51, 18.98], [4.21, 0.02, 21.96], [6.4, 2.09, 21.94], [6.39, 6.39, 7.0], [4.26, 0.0, 6.95], [4.27, 4.26, 9.94], [6.39, 6.39, 9.95], [6.39, 6.39, 12.96], [4.26, 4.26, 12.96], [4.26, 4.26, 15.97], [6.39, 6.39, 15.97], [6.4, 6.39, 19.0], [4.27, 4.27, 18.99], [4.32, 4.31, 21.98], [6.41, 6.39, 22.07], [6.9, 4.97, 40.98], [1.44, 3.94, 40.14], [0.4, 5.71, 38.85], [8.07, 3.15, 38.85], [7.31, 4.83, 37.59], [1.04, 4.08, 36.7], [7.18, 4.86, 34.91], [1.21, 4.01, 34.05], [0.36, 5.72, 32.78], [8.03, 3.16, 32.79], [7.17, 4.87, 31.52], [1.21, 4.01, 30.66], [7.4, 5.13, 28.87], [1.14, 4.15, 27.93], [0.31, 5.78, 26.6], [7.97, 3.23, 26.8], [7.07, 4.77, 25.45], [0.55, 4.1, 24.41], [0.08, 1.56, 40.98], [3.14, 0.53, 40.14], [2.1, 2.3, 38.85], [1.25, 8.26, 38.85], [0.49, 1.42, 37.59], [2.74, 0.67, 36.7], [0.36, 1.46, 34.91], [2.92, 0.61, 34.05], [2.06, 2.31, 32.78], [1.21, 8.27, 32.79], [0.36, 1.46, 31.52], [2.92, 0.6, 30.66], [0.57, 1.33, 28.86], [2.76, 0.67, 28.01], [2.0, 2.34, 26.72], [1.24, 8.34, 26.59], [0.28, 1.54, 25.48], [3.32, 0.08, 24.36], [3.49, 3.26, 40.98], [6.55, 2.24, 40.14], [5.51, 4.01, 38.85], [4.66, 1.45, 38.85], [3.9, 3.12, 37.59], [6.15, 2.38, 36.7], [3.77, 3.16, 34.91], [6.32, 2.31, 34.05], [5.47, 4.01, 32.78], [4.62, 1.46, 32.79], [3.77, 3.16, 31.52], [6.32, 2.31, 30.66], [3.8, 2.85, 28.87], [6.2, 2.22, 28.03], [5.36, 4.03, 26.85], [4.6, 1.4, 26.72], [3.8, 3.19, 25.5], [6.25, 2.6, 24.91], [5.19, 8.37, 40.98], [8.25, 7.35, 40.14], [7.21, 0.6, 38.85], [6.36, 6.56, 38.85], [5.6, 8.23, 37.59], [7.85, 7.49, 36.7], [5.47, 8.27, 34.91], [8.03, 7.42, 34.05], [7.17, 0.6, 32.78], [6.32, 6.57, 32.79], [5.47, 8.27, 31.52], [8.03, 7.42, 30.66], [5.6, 8.45, 28.86], [8.04, 7.37, 27.97], [7.19, 0.64, 26.71], [6.26, 6.61, 26.76], [5.45, 8.28, 25.5], [8.52, 7.84, 24.36], [1.78, 6.67, 40.98], [4.85, 5.65, 40.14], [3.81, 7.41, 38.85], [2.95, 4.85, 38.85], [2.2, 6.53, 37.59], [4.45, 5.78, 36.7], [2.06, 6.57, 34.91], [4.62, 5.72, 34.05], [3.77, 7.42, 32.78], [2.91, 4.87, 32.79], [2.06, 6.57, 31.52], [4.62, 5.72, 30.66], [1.94, 6.6, 28.79], [4.5, 5.79, 27.92], [3.76, 7.39, 26.62], [2.86, 4.85, 26.66], [2.0, 6.7, 25.22], [4.46, 5.14, 24.42]], "largest_force_eV_per_A": 0.061}, "notes_on_the_results": {"warnings": ["The comparison with measurements had no search of the whole zone, and took every spin–orbit shift from r²SCAN, so it doesn't test how the edges of BiOF are found here."]}, "run_times": ["structure search with the learned potential PET-MAD and D3 (138 atoms): 488 s on 16 vCPUs (AMD EPYC).", "r²SCAN+rVV10 potentials and edges of a bulk crystal in our DFT code, 2 runs (2 to 6 atoms): 4 s each on 16 vCPUs (AMD EPYC).", "HSE06 band edges of a bulk crystal in our DFT code, 2 runs (2 to 6 atoms): 4 to 6 s each on 16 vCPUs (AMD EPYC).", "r²SCAN+rVV10 relaxation of a slab in our DFT code, 3 runs (48 to 138 atoms): 49 to 238 s each on 16 vCPUs (AMD EPYC).", "r²SCAN+rVV10 single point of a slab in our DFT code, 3 runs (48 to 138 atoms): 32 to 228 s each on 16 vCPUs (AMD EPYC).", "HSE06 band edges of SrS, at listed points and over the zone, in our DFT code (2 atoms): 5 s on 16 vCPUs (AMD EPYC).", "HSE06 band edges of BiOF, at listed points and over the zone, in our DFT code (6 atoms): 12 s on 16 vCPUs (AMD EPYC).", "HSE06 band edges of BiOF over the zone, without and with spin–orbit coupling, each started from r²SCAN, in our DFT code (6 atoms): 38 s on 16 vCPUs (Intel Xeon)."]}